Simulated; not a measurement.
{"formula": "EuLu2Te4", "space_group": "P2/m", "property": "Bader charges", "method": {"name": "r²SCAN+rVV10, with Bader's analysis of the density", "program": "our DFT code", "known_error": "In our tests on over 100 crystals, our DFT code's and VASP's mean charges of an element differed by 0.01 e in the median, and by about 0.3 e at most, in perchlorates, where our DFT code's match a calculation with all the electrons."}, "notes": ["A Bader charge is not an oxidation state: in a salt it's usually smaller, and in an alloy it also counts how the atoms share the space.", "Our own script averages the atoms' charges, and gives any maximum of the density on a bond between two like atoms of a non-metal or metalloid to those atoms.", "Electrons between the atoms, as in an electride, count as an atom's unless the density has a maximum there.", "The values leave out spin–orbit coupling.", "The remaining notes are on the crystal's structure and ground state.", "r²SCAN can make the volume of a compound of divalent Eu 5% too small."], "caution": "The crystal's structure or ground state is in some doubt; see the notes after the results.", "structure": {"cell": {"a": 7.397, "b": 4.335, "c": 7.8, "beta": 107.88}, "sites": [["Eu", "1a", 0, 0, 0], ["Lu", "1f", 0, 0.5, 0.5], ["Lu", "1g", 0.5, 0, 0.5], ["Te", "2m", 0.2462, 0, 0.7296], ["Te", "2n", 0.2645, 0.5, 0.2654]], "relaxed_in": "r²SCAN+rVV10", "starting_structure": "a guess, made by putting other elements into another crystal's structure, and relaxing or resizing it with learned potentials"}, "values": {"mean_charges_e": {"Eu": 1.42, "Lu": 1.81, "Te": -1.26}, "mean_basin_volumes_Å3": {"Eu": 21.6, "Lu": 15.8, "Te": 45.9}}, "ground_state": {"method": "r²SCAN+rVV10", "program": "our DFT code", "energy_above_hull_meV_per_atom": 18, "magnetic_order": "ferromagnetic", "kind_of_order_is_decided_in_this_method": false}, "notes_on_the_results": {"notes": ["The remaining notes are on the crystal's structure and ground state.", "The crystal lies 18 meV per atom above another structure of this formula, one built by analogy with a form of BaLu₂Te₄, in space group Pnma.", "The magnetic order is undecided, since the lowest states are too close to rank with confidence.", "r²SCAN puts europium's filled 4f states too high, which often closes a gap, and then makes its magnetic order unreliable. In that functional the crystal's electrons nearly fill whole bands, so the real one may well be a semiconductor.", "Spin–orbit coupling takes the ground state's density of states at the Fermi level from 0.12 to 0.52 per eV per atom. So large a change may come from a sharp peak, and is then unreliable.", "r²SCAN+rVV10 can choose the wrong magnetic order in a metal."]}, "run_times": {"this_property": ["Our DFT code, r²SCAN+rVV10 single point with Bader charges (7 atoms, 384 k-points, spin-polarised): 59 s on 16 vCPUs (Intel Xeon)."]}}